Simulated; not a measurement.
{"series": "Adsorption of the methylsilanes on bare MgO(100)", "what_changes": "the number of methyl groups", "about": "These values are gathered from the members' own records, and the series may have further members that aren't given here. A pair of members is compared in the methods that have both. The methods disagree on it if two put it in opposite orders, each by more than any stated margin, and it's otherwise too close to tell if one is within that margin. Signs are counted likewise. A percentage is null where the mean size is within the margin. Agreement between methods doesn't show that they're right.", "quantities": [{"quantity": "adsorption energy, in eV", "methods_and_checks": ["Plane-wave PAW DFT, with one adsorbate in a periodic slab's cell. A learned potential proposed the poses, r²SCAN+rVV10 relaxed the best, and the other functionals took its lowest structure, which they relaxed again on metals and left as it was elsewhere, so another form may be lower in them. Each value is for the lowest structure found in which the adsorbate stays whole, counted from the clean slab and the free adsorbate, and is negative for binding. A member that reacted in every start, or in effect in its lowest structure, is missing. Reactions weren't searched for and no barrier was calculated, so a member with no remark on a lower product may be only metastable too. Members can also differ in their cell, as each one's coverage shows, and unlike surfaces in their slab's thickness and in how fully they're ended."], "members": [{"member": "SiH4", "note": "0.7 per nm²; no bond to the surface; its class is unchecked against measurements", "r²SCAN+rVV10": -0.34, "rev-vdW-DF2": -0.25, "RPBE-D3": -0.45, "HSE06-D3": -0.48, "ωB97M-V": -0.35}, {"member": "SiHMe3", "note": "0.7 per nm²; H partly bonded to the surface's Mg at 2.19 Å; its class is unchecked against measurements", "r²SCAN+rVV10": -0.48, "rev-vdW-DF2": -0.36, "RPBE-D3": -0.65, "HSE06-D3": -0.7, "ωB97M-V": -0.51}, {"member": "SiMe4", "note": "0.7 per nm²; no bond to the surface; its class is unchecked against measurements", "r²SCAN+rVV10": -0.42, "rev-vdW-DF2": -0.32, "RPBE-D3": -0.59, "HSE06-D3": -0.63, "ωB97M-V": -0.44}], "agreement": {"margin": 0.05, "all methods": {"on_each_member's_sign": {"agree": 3, "disagree": 0}, "on_each_pair's_order": {"agree": 2, "disagree": 0, "too_close_to_tell": 1}}, "rev-vdW-DF2 against r²SCAN+rVV10": {"on_each_member's_sign": {"agree": 3, "disagree": 0}, "on_each_pair's_order": {"agree": 2, "disagree": 0, "too_close_to_tell": 1}, "mean_difference": 0.103, "mean_absolute_difference_as_percent_of_the_mean_size": 25.0, "mean_absolute_difference_in_changes_between_members_as_percent_of_their_mean_size": 21.4}, "RPBE-D3 against r²SCAN+rVV10": {"on_each_member's_sign": {"agree": 3, "disagree": 0}, "on_each_pair's_order": {"agree": 3, "disagree": 0}, "mean_difference": -0.15, "mean_absolute_difference_as_percent_of_the_mean_size": 36.3, "mean_absolute_difference_in_changes_between_members_as_percent_of_their_mean_size": 42.9}, "HSE06-D3 against r²SCAN+rVV10": {"on_each_member's_sign": {"agree": 3, "disagree": 0}, "on_each_pair's_order": {"agree": 3, "disagree": 0}, "mean_difference": -0.19, "mean_absolute_difference_as_percent_of_the_mean_size": 46.0, "mean_absolute_difference_in_changes_between_members_as_percent_of_their_mean_size": 57.1}, "ωB97M-V against r²SCAN+rVV10": {"on_each_member's_sign": {"agree": 3, "disagree": 0}, "on_each_pair's_order": {"agree": 3, "disagree": 0}, "mean_difference": -0.02, "mean_absolute_difference_as_percent_of_the_mean_size": 4.8, "mean_absolute_difference_in_changes_between_members_as_percent_of_their_mean_size": 14.3}}}]}